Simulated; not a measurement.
{"formula": "CaAg2F12", "space_group": "P-4m2", "property": "lattice thermal conductivity", "of": {"temperature_K": 300}, "method": {"name": "harmonic phonons by finite displacements in r²SCAN+rVV10", "program": "Our DFT code for the forces and phonopy 4.13 for the interpolation, with our own scripts for the force constants and sums", "known_error": "In our tests of r²SCAN, 11 of 136 crystals with a measured structure had an imaginary mode, and in 7 crystals whose lowest mode was at 20i to 73i cm⁻¹, VASP's lay within 9 cm⁻¹ of it."}, "notes": ["The remaining notes are on the crystal's structure and ground state.", "In our tests on oxides and fluorides of Cu or Ag that is beyond divalent, the gap in r²SCAN+rVV10 was typically 45 to 65% narrower than HSE06's, which may itself be too wide."], "caution": "Some of these results are doubtful; see the notes after them.", "structure": {"cell": {"a": 5.955, "c": 6.345}, "sites": [["Ag", "2g", 0, 0.5, 0.242], ["Ca", "1a", 0, 0, 0], ["F", "2g", 0, 0.5, 0.5366], ["F", "2g", 0, 0.5, 0.9432], ["F", "8l", 0.2092, 0.2594, 0.2301]], "relaxed_in": "r²SCAN+rVV10", "starting_structure": "a guess, made by putting other elements into another crystal's structure, and relaxing or resizing it with learned potentials"}, "values": {"conductivity_W_per_m_K": null}, "ground_state": {"method": "r²SCAN+rVV10", "program": "our DFT code", "energy_above_hull_meV_per_atom": 55, "magnetic_order": "none"}, "notes_on_the_results": {"notes": ["No conductivity was calculated, since the Boltzmann equation needs every phonon to be real.", "There are imaginary modes at 6 of the 6 wavevectors that were calculated. The lowest calculated mode is 37i cm⁻¹ at Γ. It has 81% of its kinetic energy on F and 14% on Ca. F moves furthest. So the crystal would distort at 0 K, unless zero-point motion prevents it. Heat can make such a structure stable, which harmonic phonons can't show."]}, "run_times": {"this_property": ["Our DFT code, r²SCAN+rVV10 single point (15 atoms, 128 k-points): 23 s on 4 vCPUs (AMD EPYC).", "Our DFT code, r²SCAN+rVV10 single point, 61 runs: from 11 s (15 atoms, 128 k-points) to 44 s (30 atoms, 4×4×4 k-mesh) on 16 vCPUs, summing to 23 min.", "Our DFT code, r²SCAN DFPT permittivity and Born charges with their ground state (15 atoms, 96 k-points, further k-points of its own for the field's response): 36 s on 16 vCPUs (AMD EPYC).", "phonopy, phonon spectrum and thermal properties from given force constants (15 atoms): 3 s on 4 vCPUs (AMD EPYC).", "phonopy, phonon density of states from given force constants (15 atoms): 2 s on 4 vCPUs (AMD EPYC).", "Together these used 6.4 vCPU-hours."]}}